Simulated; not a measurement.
{"material": "P2₁/c As₂Se₃(010) on Imma Zn₂SnO₄(010) [spinel (110)]", "family": "junctions of semiconductors and insulators", "design": {"substrate": "Zn2SnO4", "film": "As2Se3", "fit": 1}, "method": "One abrupt interface between two stoichiometric slabs in vacuum, at 0 K, with the film strained to the substrate. Indices are on the axes of each space group's standard setting. Each crystal was relaxed beforehand in r²SCAN+rVV10 in VASP. The learned potential PET-MAD ranked its faces and endings, and with D3 chose the arrangement, and but for magnetic metals and some other magnets set the film's thinning and inner displacements and each slab's far face, which DFT holds as they are. r²SCAN+rVV10 in our DFT code (PAW, 480 eV, dipole correction) relaxed up to 6 Å on each side of the interface, and the same atoms of each slab alone, for up to three pairs of endings. The values are those of the pair with the highest work of separation less the cost of its two cuts, which is the potential's less what the bare slabs gain in DFT. Band edges are those of the unstrained bulk crystals in HSE06, plus any spin–orbit shift from r²SCAN in VASP, lined up by the atoms' potentials in each slab's middle, and followed to the interface along any field there.", "check_against_measurements": {"summary": "The valence offsets were compared with published measurements on 103 pairs, whatever face was measured, and the conduction offsets on 40, many of them derived from measured gaps. They were 0.91 and 0.93 eV off (root mean square). Half of the valence offsets were within 0.38 eV, but 19 missed by over 1 eV, and the worst by 3.9 eV. Sorted afterwards, those with a face that is said to be made neutral by a partly filled plane, or with a warning of a field, did no better than predicting no change, and those with a gap of over 6 eV were about 1.2 eV off. The work and the dipole are unchecked. About a fifth of the library was added after this comparison: most of its magnets, ordered alloys and semimetals, every crystal of over 24 atoms, and those with Pr, Nd or a noble gas.", "properties": {"valence offset": {"bar": "missed, with a mean error in a change of 0.92 eV, against a bar of 0.35 and 1.76 for predicting no change", "least_change_taken_as_resolved": "0.95 eV"}, "conduction offset": {"bar": "missed, with a mean error in a change of 0.70 eV, against a bar of 0.35 and 1.42 for predicting no change", "least_change_taken_as_resolved": "0.95 eV"}}}, "known_limit": "Our DFT code often warns that a k-mesh, which is shifted off Γ, lacks the crystal's symmetry. For 107 bulk crystals with that warning, the HSE06 gaps were within 0.1 eV of VASP's. Its effect on the slabs is untested.", "warnings": ["Zn₂SnO₄ is a small ordered cell, which stands for a crystal whose mixed atoms are usually disordered. Its gap and band edges may differ from a random one's by a few tenths of an eV.", "Nothing tests how far the two crystals would react in time, or whether this interface could be grown. Other faces, endings or oxygen contents can give very different values."], "caution": "Some of these results are doubtful; see the notes after them.", "substrate": {"formula": "Zn2SnO4", "space_group": "Imma", "lattice_lengths_A": [5.984, 6.236, 8.66], "face": "(010)", "cells_in_the_ending": 1, "outer_planes_before_relaxing": "Sn₂O₄, Zn₄O₄ at 1.7 Å", "on_the_relaxed_bare_face": "each element's outermost atom lies at a depth of 0.0 Å for O, 0.2 Å for Sn and 1.5 Å for Zn", "hse06_gap_eV": 2.82, "r2scan_rvv10_gap_without_spin_orbit_coupling_eV": 1.53, "spin_orbit_coupling_included": true, "bare_ionisation_energy_eV": 7.07, "bare_electron_affinity_eV": 4.26}, "film": {"formula": "As2Se3", "space_group": "P2_1/c", "lattice_lengths_A": [4.306, 9.982, 12.828], "face": "(010)", "cells_in_the_ending": 1, "outer_planes_before_relaxing": "Se₂, As₂Se at 1.0 Å, As₂Se at 2.2 Å, Se₂ at 3.0 Å", "on_the_relaxed_bare_face": "each element's outermost atom lies at a depth of 0.0 Å for Se and 0.8 Å for As", "note": "The lattice lengths are the unstrained crystal's, and the bare levels the strained film's.", "hse06_gap_eV": 1.96, "r2scan_rvv10_gap_without_spin_orbit_coupling_eV": 1.47, "spin_orbit_coupling_included": true, "bare_ionisation_energy_eV": 5.65, "bare_electron_affinity_eV": 3.69}, "fit": "2 cells of As₂Se₃(010) on 2 of Zn₂SnO₄(010), with [100] along [001], in 103.6 Å² and 324 atoms; the film is strained by +0.7% and −1.4% in the plane and +0.5% along its normal", "values": {"valence_offset_eV": 1.64, "conduction_offset_eV": 0.79, "work_of_separation_J_per_m2": 0.68, "shortest_distance_across_A": 1.83, "interface_dipole_eV": 0.21, "alignment": "staggered (type II), with the lower conduction edge in Zn₂SnO₄ and the higher valence edge in As₂Se₃"}, "standard_errors": {}, "definitions": {"valence_offset_eV": "The film's valence edge less the substrate's.", "conduction_offset_eV": "The film's conduction edge less the substrate's.", "work_of_separation_J_per_m2": "The energy to part the interface into two relaxed slabs, with the film still strained.", "shortest_distance_across_A": "The shortest distance between an atom of the substrate and one of the film.", "interface_dipole_eV": "How far joining raises the film's levels against the substrate's, from where a common vacuum level puts them."}, "search": ["the learned potential PET-MAD, with D3's dispersion, relaxed 32 placings of 2 pairs of endings, and has a work of separation of 0.66 J/m² for this one", "Zn₂SnO₄ ends, before relaxing and in one cell of its face, in Sn₂O₄, Zn₄O₄ at 1.7 Å", "As₂Se₃ ends, before relaxing and in one cell of its face, in Se₂, As₂Se at 1.0 Å, As₂Se at 2.2 Å, Se₂ at 3.0 Å", "Zn₂SnO₄'s indices are on its ordered cell's axes, and its (010) is the (110) face of its parent spinel"], "other_endings": ["in the same DFT with Zn₂SnO₄ ending in Zn₄O₄, Sn₂O₄ at 1.6 Å, which ranks 0.23 J/m² behind: valence offset +1.01 eV, conduction offset +0.16 eV, dipole −0.48 eV and work of separation 0.45 J/m², with a bare ionisation energy of 7.14 eV for Zn₂SnO₄ and Se–Zn nearest across (its joined cell's furthest atom, of Zn, moved 0.72 Å)"], "bonding": "shortest distance across 1.83 Å (As–O, the film's atom first); contacts within 1.17 times their covalent radii and 0.7 Å of both atoms' shortest: As–O 2.9 per nm² at 1.83–1.90 Å, Se–Sn 3.9 per nm² at 2.60–2.72 Å", "structure": {"cell_A": [[0.0, 8.66, 0.0], [-11.969, 0.0, 0.0], [0.0, 0.0, 64.0]], "symbols": "Zn Zn Zn Zn O O O O O O Sn Sn O O Zn Zn Zn Zn O O O O O O Sn Sn O O Zn Zn Zn Zn O O O O O O Sn Sn O O Zn Zn Zn Zn O O O O O O Sn Sn O O Zn Zn Zn Zn O O O O O O Sn Sn O O Zn Zn Zn Zn O O O O O O Sn Sn O O Zn Zn Zn Zn O O O O O O Sn Sn O O Zn Zn Zn Zn O O O O O O Sn Sn O O Zn Zn Zn Zn O O O O O O Sn Sn O O Zn Zn Zn Zn O O O O O O Sn Sn O O Zn Zn Zn Zn O O O O O O Sn Sn O O Zn Zn Zn Zn O O O O O O Sn Sn O O Zn Zn Zn Zn O O O O O O Sn Sn O O Zn Zn Zn Zn O O O O O O Sn Sn O O Zn Zn Zn Zn O O O O O O Sn Sn O O Zn Zn Zn Zn O O O O O O Sn Sn O O Se Se As As Se Se As As Se Se Se Se As As Se Se As As Se Se Se Se As As Se Se As As Se Se Se Se As As Se Se As As Se Se Se Se As As Se Se As As Se Se Se Se As As Se Se As As Se Se Se Se As As Se Se As As Se Se Se Se As As Se Se As As Se Se Se Se As As Se Se As As Se Se Se Se As As Se Se As As Se Se", "substrate_atoms": 224, "positions_from_the_learned_potential_A": [[-4.49, 6.5, 7.94], [-1.5, 6.49, 7.94], [-5.98, 3.57, 8.13], [-2.99, 0.75, 8.13], [-4.53, 8.42, 7.7], [-4.45, 4.57, 7.7], [-1.46, 8.42, 7.7], [-1.54, 4.57, 7.7], [-2.99, 6.36, 9.25], [-5.98, 6.63, 9.25], [-2.99, 4.29, 9.09], [-5.98, 0.03, 9.09], [-2.99, 2.26, 9.28], [-5.99, 2.07, 9.28], [-1.5, 2.16, 10.79], [-4.49, 2.16, 10.79], [-2.99, 7.51, 10.82], [-5.98, 5.48, 10.82], [-1.6, 4.27, 10.74], [-1.39, 0.06, 10.74], [-4.38, 4.27, 10.74], [-4.59, 0.06, 10.74], [-5.99, 2.04, 12.22], [-2.99, 2.29, 12.22], [-5.98, 0.0, 12.3], [-2.99, 4.33, 12.3], [-5.98, 6.62, 12.4], [-2.99, 6.37, 12.4], [-4.49, 6.49, 13.86], [-1.5, 6.49, 13.86], [-5.98, 3.11, 13.86], [-2.99, 1.22, 13.86], [-4.59, 8.65, 13.86], [-4.39, 4.34, 13.86], [-1.4, 8.65, 13.86], [-1.59, 4.34, 13.86], [-2.99, 6.37, 15.31], [0.0, 6.62, 15.31], [-2.99, 4.33, 15.41], [-0.0, 0.0, 15.41], [-2.99, 2.29, 15.52], [0.0, 2.04, 15.52], [-1.5, 2.16, 16.97], [-4.49, 2.16, 16.97], [-2.99, 7.44, 16.97], [-5.98, 5.55, 16.97], [-1.59, 4.32, 16.97], [-1.4, 0.01, 16.97], [-4.39, 4.32, 16.97], [-4.59, 0.01, 16.97], [-5.98, 2.04, 18.43], [-2.99, 2.29, 18.43], [-5.98, 0.0, 18.53], [-2.99, 4.33, 18.53], [0.0, 6.62, 18.64], [-2.99, 6.37, 18.64], [-4.49, 6.49, 20.09], [-1.5, 6.49, 20.09], [0.0, 3.11, 20.09], [-2.99, 1.22, 20.09], [-4.59, 8.65, 20.09], [-4.39, 4.34, 20.09], [-1.4, 8.65, 20.09], [-1.59, 4.34, 20.09], [-2.99, 6.37, 21.54], [0.0, 6.62, 21.54], [-2.99, 4.33, 21.65], [-5.98, 0.0, 21.65], [-2.99, 2.29, 21.76], [-5.98, 2.04, 21.76], [-1.5, 2.16, 23.21], [-4.49, 2.16, 23.21], [-2.99, 7.44, 23.21], [-5.98, 5.55, 23.21], [-1.59, 4.32, 23.21], [-1.4, 0.01, 23.21], [-4.39, 4.32, 23.21], [-4.59, 0.01, 23.21], [-5.98, 2.04, 24.66], [-2.99, 2.29, 24.66], [-5.98, 0.0, 24.77], [-2.99, 4.33, 24.77], [-5.98, 6.62, 24.87], [-2.99, 6.37, 24.87], [-4.48, 6.5, 26.31], [-1.5, 6.49, 26.32], [-5.99, 3.11, 26.3], [-2.99, 1.23, 26.32], [-4.58, 8.66, 26.32], [-4.38, 4.34, 26.34], [-1.4, 8.65, 26.34], [-1.59, 4.33, 26.34], [-2.99, 6.34, 27.78], [-0.0, 6.63, 27.77], [-2.98, 4.3, 27.89], [-5.99, 0.05, 27.85], [-2.97, 2.26, 28.0], [-6.0, 2.07, 27.96], [-1.52, 2.04, 29.52], [-4.49, 2.18, 29.45], [-3.05, 7.44, 29.38], [-5.92, 5.53, 29.32], [-1.58, 4.37, 29.49], [-1.38, 8.5, 29.51], [-4.36, 4.32, 29.47], [-4.61, 8.65, 29.45], [-6.01, 2.02, 30.74], [-3.0, 2.3, 30.84], [-6.1, 0.07, 30.92], [-2.9, 4.25, 31.05], [-0.26, 6.48, 31.24], [-3.35, 6.29, 31.08], [-10.47, 6.5, 7.94], [-7.48, 6.49, 7.94], [-11.97, 3.57, 8.13], [-8.98, 0.75, 8.13], [-10.52, 8.42, 7.7], [-10.43, 4.57, 7.7], [-7.44, 8.42, 7.7], [-7.52, 4.57, 7.7], [-8.98, 6.36, 9.25], [-11.97, 6.63, 9.25], [-8.97, 4.29, 9.09], [-11.97, 0.03, 9.09], [-8.98, 2.26, 9.28], [-0.0, 2.07, 9.28], [-7.48, 2.16, 10.79], [-10.47, 2.16, 10.79], [-8.98, 7.51, 10.82], [-11.97, 5.48, 10.82], [-7.58, 4.27, 10.74], [-7.38, 0.06, 10.74], [-10.37, 4.27, 10.74], [-10.58, 0.06, 10.74], [-0.0, 2.04, 12.22], [-8.98, 2.29, 12.22], [0.0, 0.0, 12.3], [-8.98, 4.33, 12.3], [-11.97, 6.62, 12.4], [-8.98, 6.37, 12.4], [-10.47, 6.49, 13.86], [-7.48, 6.49, 13.86], [0.0, 3.11, 13.86], [-8.98, 1.22, 13.86], [-10.57, 8.65, 13.86], [-10.38, 4.34, 13.86], [-7.38, 8.65, 13.86], [-7.58, 4.34, 13.86], [-8.98, 6.37, 15.31], [-5.98, 6.62, 15.31], [-8.98, 4.33, 15.41], [-5.98, 0.0, 15.41], [-8.98, 2.29, 15.52], [-5.98, 2.04, 15.52], [-7.48, 2.16, 16.97], [-10.47, 2.16, 16.97], [-8.98, 7.44, 16.97], [-11.97, 5.55, 16.97], [-7.58, 4.32, 16.97], [-7.38, 0.01, 16.97], [-10.38, 4.32, 16.97], [-10.57, 0.01, 16.97], [0.0, 2.04, 18.43], [-8.98, 2.29, 18.43], [0.0, 0.0, 18.53], [-8.98, 4.33, 18.53], [-5.98, 6.62, 18.64], [-8.98, 6.37, 18.64], [-10.47, 6.49, 20.09], [-7.48, 6.49, 20.09], [-5.98, 3.11, 20.09], [-8.98, 1.22, 20.09], [-10.57, 8.65, 20.09], [-10.38, 4.34, 20.09], [-7.38, 8.65, 20.09], [-7.58, 4.34, 20.09], [-8.98, 6.37, 21.54], [-5.98, 6.62, 21.54], [-8.98, 4.33, 21.65], [0.0, 0.0, 21.65], [-8.98, 2.29, 21.76], [-11.97, 2.04, 21.76], [-7.48, 2.16, 23.21], [-10.47, 2.16, 23.21], [-8.98, 7.44, 23.21], [0.0, 5.55, 23.21], [-7.58, 4.32, 23.21], [-7.38, 0.01, 23.21], [-10.38, 4.32, 23.21], [-10.57, 0.01, 23.21], [-11.97, 2.04, 24.66], [-8.98, 2.29, 24.66], [0.0, 0.0, 24.77], [-8.98, 4.33, 24.77], [-11.97, 6.62, 24.87], [-8.98, 6.37, 24.87], [-10.47, 6.5, 26.3], [-7.48, 6.5, 26.3], [-0.0, 3.07, 26.35], [-8.98, 1.25, 26.34], [-10.57, 0.01, 26.33], [-10.39, 4.33, 26.32], [-7.39, 0.0, 26.32], [-7.58, 4.33, 26.32], [-8.98, 6.36, 27.72], [-5.97, 6.66, 27.75], [-9.0, 4.33, 27.87], [-11.95, 0.01, 27.89], [-9.01, 2.3, 28.02], [-0.01, 2.03, 28.05], [-7.51, 2.28, 29.46], [-10.49, 2.26, 29.6], [-8.95, 7.36, 29.39], [-0.01, 5.53, 29.36], [-7.55, 4.45, 29.39], [-7.43, 8.65, 29.4], [-10.38, 4.42, 29.45], [-10.55, 8.55, 29.44], [-0.04, 1.83, 30.88], [-8.95, 2.59, 30.88], [-11.86, 8.5, 30.98], [-8.91, 4.57, 30.99], [-5.91, 6.71, 31.06], [-8.96, 6.5, 31.09], [-11.4, 6.78, 56.3], [-4.74, 6.8, 56.12], [-9.73, 8.34, 55.47], [-6.4, 8.36, 55.3], [-2.11, 4.76, 55.22], [-8.1, 6.92, 54.31], [-0.43, 6.21, 54.2], [-3.72, 6.16, 54.05], [-10.74, 4.64, 53.39], [-5.41, 4.63, 53.19], [-1.86, 8.57, 51.31], [-8.46, 8.55, 51.01], [-3.54, 7.03, 50.44], [-6.82, 6.99, 50.2], [-11.11, 6.25, 50.2], [-5.12, 8.43, 49.19], [-0.84, 4.81, 49.2], [-9.52, 4.86, 48.96], [-2.48, 6.38, 48.39], [-7.84, 6.41, 48.09], [-11.45, 6.6, 46.29], [-4.84, 6.63, 45.99], [-9.77, 8.14, 45.42], [-6.49, 8.18, 45.18], [-2.2, 4.58, 45.18], [-8.18, 6.75, 44.17], [-0.5, 6.02, 44.18], [-3.79, 5.97, 43.94], [-10.82, 4.46, 43.37], [-5.46, 4.43, 43.07], [-1.86, 8.57, 41.28], [-8.46, 8.55, 40.97], [-3.54, 7.03, 40.4], [-6.82, 6.99, 40.16], [-11.11, 6.25, 40.17], [-5.12, 8.43, 39.16], [-0.84, 4.81, 39.16], [-9.52, 4.86, 38.92], [-2.48, 6.38, 38.36], [-7.84, 6.41, 38.05], [-11.63, 6.54, 36.09], [-4.67, 6.35, 35.73], [-9.96, 7.99, 35.52], [-6.39, 7.84, 35.65], [-2.18, 4.67, 33.51], [-8.15, 6.67, 34.41], [-0.28, 6.15, 33.1], [-4.66, 6.42, 32.37], [-10.69, 4.28, 33.07], [-5.76, 4.19, 32.56], [-11.4, 2.45, 56.3], [-4.74, 2.47, 56.12], [-9.73, 4.01, 55.47], [-6.4, 4.03, 55.3], [-2.11, 0.43, 55.22], [-8.1, 2.59, 54.31], [-0.43, 1.88, 54.2], [-3.72, 1.83, 54.05], [-10.74, 0.31, 53.39], [-5.41, 0.3, 53.19], [-1.86, 4.24, 51.31], [-8.46, 4.22, 51.01], [-3.54, 2.7, 50.44], [-6.82, 2.66, 50.2], [-11.11, 1.92, 50.2], [-5.12, 4.1, 49.19], [-0.84, 0.48, 49.2], [-9.52, 0.53, 48.96], [-2.48, 2.05, 48.39], [-7.84, 2.08, 48.09], [-11.45, 2.27, 46.29], [-4.84, 2.3, 45.99], [-9.77, 3.81, 45.42], [-6.49, 3.85, 45.18], [-2.2, 0.25, 45.18], [-8.18, 2.42, 44.17], [-0.5, 1.69, 44.18], [-3.79, 1.64, 43.94], [-10.82, 0.13, 43.37], [-5.46, 0.1, 43.07], [-1.86, 4.24, 41.28], [-8.46, 4.22, 40.97], [-3.54, 2.7, 40.4], [-6.82, 2.66, 40.16], [-11.11, 1.92, 40.17], [-5.12, 4.1, 39.16], [-0.84, 0.48, 39.16], [-9.52, 0.53, 38.92], [-2.48, 2.05, 38.36], [-7.84, 2.08, 38.05], [-11.6, 2.4, 36.04], [-4.6, 2.61, 35.81], [-9.82, 3.98, 35.36], [-6.27, 4.19, 34.96], [-2.17, 0.23, 34.49], [-8.18, 2.49, 34.5], [-0.45, 1.88, 33.83], [-3.83, 1.84, 33.68], [-10.53, 0.39, 33.21], [-5.92, 0.56, 33.49]], "relaxed_positions_A": [[-4.49, 6.5, 7.94], [-1.5, 6.49, 7.94], [-5.98, 3.57, 8.13], [-2.99, 0.75, 8.13], [-4.53, 8.42, 7.7], [-4.45, 4.57, 7.7], [-1.46, 8.42, 7.7], [-1.54, 4.57, 7.7], [-2.99, 6.36, 9.25], [-5.98, 6.63, 9.25], [-2.99, 4.29, 9.09], [-5.98, 0.03, 9.09], [-2.99, 2.26, 9.28], [-5.99, 2.07, 9.28], [-1.5, 2.16, 10.79], [-4.49, 2.16, 10.79], [-2.99, 7.51, 10.82], [-5.98, 5.48, 10.82], [-1.6, 4.27, 10.74], [-1.39, 0.06, 10.74], [-4.38, 4.27, 10.74], [-4.59, 0.06, 10.74], [-5.99, 2.04, 12.22], [-2.99, 2.29, 12.22], [-5.98, 0.0, 12.3], [-2.99, 4.33, 12.3], [-5.98, 6.62, 12.4], [-2.99, 6.37, 12.4], [-4.49, 6.49, 13.86], [-1.5, 6.49, 13.86], [-5.98, 3.11, 13.86], [-2.99, 1.22, 13.86], [-4.59, 8.65, 13.86], [-4.39, 4.34, 13.86], [-1.4, 8.65, 13.86], [-1.59, 4.34, 13.86], [-2.99, 6.37, 15.31], [0.0, 6.62, 15.31], [-2.99, 4.33, 15.41], [0.0, 0.0, 15.41], [-2.99, 2.29, 15.52], [0.0, 2.04, 15.52], [-1.5, 2.16, 16.97], [-4.49, 2.16, 16.97], [-2.99, 7.44, 16.97], [-5.98, 5.55, 16.97], [-1.59, 4.32, 16.97], [-1.4, 0.01, 16.97], [-4.39, 4.32, 16.97], [-4.59, 0.01, 16.97], [-5.98, 2.04, 18.43], [-2.99, 2.29, 18.43], [-5.98, 0.0, 18.53], [-2.99, 4.33, 18.53], [0.0, 6.62, 18.64], [-2.99, 6.37, 18.64], [-4.49, 6.49, 20.09], [-1.5, 6.49, 20.09], [0.0, 3.11, 20.09], [-2.99, 1.22, 20.09], [-4.59, 8.65, 20.09], [-4.39, 4.34, 20.09], [-1.4, 8.65, 20.09], [-1.59, 4.34, 20.09], [-2.99, 6.37, 21.54], [0.0, 6.62, 21.54], [-2.99, 4.33, 21.65], [-5.98, 0.0, 21.65], [-2.99, 2.29, 21.76], [-5.98, 2.04, 21.76], [-1.5, 2.16, 23.21], [-4.49, 2.16, 23.21], [-2.99, 7.44, 23.21], [-5.98, 5.55, 23.21], [-1.59, 4.32, 23.21], [-1.4, 0.01, 23.21], [-4.39, 4.32, 23.21], [-4.59, 0.01, 23.21], [-5.98, 2.04, 24.66], [-2.99, 2.29, 24.66], [-5.98, 0.0, 24.77], [-2.99, 4.33, 24.77], [-5.98, 6.62, 24.87], [-2.99, 6.37, 24.87], [-4.48, 6.5, 26.32], [-1.5, 6.49, 26.32], [-5.99, 3.13, 26.3], [-2.99, 1.23, 26.32], [-4.58, 8.66, 26.32], [-4.38, 4.34, 26.34], [-1.4, 8.65, 26.34], [-1.59, 4.33, 26.34], [-3.0, 6.34, 27.78], [-0.01, 6.63, 27.76], [-2.98, 4.3, 27.9], [-6.0, 0.05, 27.86], [-2.97, 2.27, 28.0], [-6.0, 2.07, 27.95], [-1.53, 2.05, 29.52], [-4.5, 2.19, 29.45], [-3.06, 7.45, 29.38], [-5.93, 5.53, 29.32], [-1.59, 4.38, 29.49], [-1.39, 8.51, 29.5], [-4.36, 4.33, 29.46], [-4.62, 8.65, 29.45], [-6.03, 2.02, 30.73], [-3.01, 2.31, 30.84], [-6.11, 0.07, 30.92], [-2.91, 4.27, 31.06], [-0.26, 6.48, 31.23], [-3.37, 6.3, 31.09], [-10.47, 6.5, 7.94], [-7.48, 6.49, 7.94], [-11.97, 3.57, 8.13], [-8.98, 0.75, 8.13], [-10.52, 8.42, 7.7], [-10.43, 4.57, 7.7], [-7.44, 8.42, 7.7], [-7.52, 4.57, 7.7], [-8.98, 6.36, 9.25], [-11.97, 6.63, 9.25], [-8.97, 4.29, 9.09], [-11.97, 0.03, 9.09], [-8.98, 2.26, 9.28], [-0.0, 2.07, 9.28], [-7.48, 2.16, 10.79], [-10.47, 2.16, 10.79], [-8.98, 7.51, 10.82], [-11.97, 5.48, 10.82], [-7.58, 4.27, 10.74], [-7.38, 0.06, 10.74], [-10.37, 4.27, 10.74], [-10.58, 0.06, 10.74], [-0.0, 2.04, 12.22], [-8.98, 2.29, 12.22], [0.0, 0.0, 12.3], [-8.98, 4.33, 12.3], [-11.97, 6.62, 12.4], [-8.98, 6.37, 12.4], [-10.47, 6.49, 13.86], [-7.48, 6.49, 13.86], [0.0, 3.11, 13.86], [-8.98, 1.22, 13.86], [-10.57, 8.65, 13.86], [-10.38, 4.34, 13.86], [-7.38, 8.65, 13.86], [-7.58, 4.34, 13.86], [-8.98, 6.37, 15.31], [-5.98, 6.62, 15.31], [-8.98, 4.33, 15.41], [-5.98, 0.0, 15.41], [-8.98, 2.29, 15.52], [-5.98, 2.04, 15.52], [-7.48, 2.16, 16.97], [-10.47, 2.16, 16.97], [-8.98, 7.44, 16.97], [-11.97, 5.55, 16.97], [-7.58, 4.32, 16.97], [-7.38, 0.01, 16.97], [-10.38, 4.32, 16.97], [-10.57, 0.01, 16.97], [0.0, 2.04, 18.43], [-8.98, 2.29, 18.43], [0.0, 0.0, 18.53], [-8.98, 4.33, 18.53], [-5.98, 6.62, 18.64], [-8.98, 6.37, 18.64], [-10.47, 6.49, 20.09], [-7.48, 6.49, 20.09], [-5.98, 3.11, 20.09], [-8.98, 1.22, 20.09], [-10.57, 8.65, 20.09], [-10.38, 4.34, 20.09], [-7.38, 8.65, 20.09], [-7.58, 4.34, 20.09], [-8.98, 6.37, 21.54], [-5.98, 6.62, 21.54], [-8.98, 4.33, 21.65], [0.0, 0.0, 21.65], [-8.98, 2.29, 21.76], [-11.97, 2.04, 21.76], [-7.48, 2.16, 23.21], [-10.47, 2.16, 23.21], [-8.98, 7.44, 23.21], [0.0, 5.55, 23.21], [-7.58, 4.32, 23.21], [-7.38, 0.01, 23.21], [-10.38, 4.32, 23.21], [-10.57, 0.01, 23.21], [-11.97, 2.04, 24.66], [-8.98, 2.29, 24.66], [0.0, 0.0, 24.77], [-8.98, 4.33, 24.77], [-11.97, 6.62, 24.87], [-8.98, 6.37, 24.87], [-10.48, 6.5, 26.3], [-7.48, 6.5, 26.31], [-0.0, 3.08, 26.35], [-8.98, 1.24, 26.34], [-10.58, 0.01, 26.33], [-10.39, 4.33, 26.31], [-7.39, 0.0, 26.31], [-7.59, 4.34, 26.32], [-8.99, 6.36, 27.71], [-5.97, 6.67, 27.75], [-9.0, 4.33, 27.87], [-11.96, 0.01, 27.89], [-9.02, 2.3, 28.02], [-0.01, 2.03, 28.04], [-7.52, 2.28, 29.46], [-10.49, 2.26, 29.6], [-8.96, 7.37, 29.38], [-0.01, 5.53, 29.36], [-7.56, 4.45, 29.38], [-7.44, 8.65, 29.39], [-10.38, 4.42, 29.44], [-10.57, 8.55, 29.45], [-0.04, 1.84, 30.87], [-8.94, 2.6, 30.88], [-11.87, 8.51, 31.0], [-8.92, 4.57, 30.98], [-5.94, 6.71, 31.05], [-8.97, 6.5, 31.09], [-11.31, 6.73, 56.28], [-4.64, 6.74, 56.1], [-9.64, 8.28, 55.45], [-6.31, 8.3, 55.28], [-2.02, 4.7, 55.2], [-8.0, 6.86, 54.3], [-0.34, 6.15, 54.19], [-3.63, 6.1, 54.04], [-10.64, 4.58, 53.38], [-5.32, 4.57, 53.17], [-1.76, 8.51, 51.29], [-8.37, 8.49, 50.99], [-3.45, 6.97, 50.42], [-6.73, 6.93, 50.18], [-11.02, 6.19, 50.19], [-5.03, 8.37, 49.18], [-0.75, 4.75, 49.18], [-9.43, 4.8, 48.94], [-2.39, 6.32, 48.37], [-7.75, 6.35, 48.07], [-11.36, 6.54, 46.27], [-4.74, 6.57, 45.97], [-9.68, 8.08, 45.4], [-6.39, 8.12, 45.16], [-2.11, 4.52, 45.16], [-8.09, 6.69, 44.16], [-0.41, 5.96, 44.16], [-3.69, 5.91, 43.92], [-10.73, 4.41, 43.35], [-5.37, 4.37, 43.05], [-1.76, 8.51, 41.26], [-8.37, 8.49, 40.95], [-3.45, 6.97, 40.38], [-6.73, 6.93, 40.14], [-11.02, 6.19, 40.15], [-5.03, 8.37, 39.14], [-0.75, 4.75, 39.14], [-9.43, 4.8, 38.9], [-2.39, 6.32, 38.34], [-7.75, 6.35, 38.03], [-11.64, 6.53, 36.02], [-4.64, 6.31, 35.66], [-9.94, 7.94, 35.52], [-6.38, 7.8, 35.63], [-2.14, 4.69, 33.5], [-8.13, 6.65, 34.37], [-0.23, 6.15, 33.1], [-4.69, 6.43, 32.36], [-10.67, 4.25, 33.05], [-5.73, 4.19, 32.57], [-11.31, 2.4, 56.28], [-4.64, 2.42, 56.1], [-9.64, 3.95, 55.45], [-6.31, 3.97, 55.28], [-2.02, 0.37, 55.2], [-8.0, 2.53, 54.3], [-0.34, 1.82, 54.19], [-3.63, 1.77, 54.04], [-10.64, 0.25, 53.38], [-5.32, 0.24, 53.17], [-1.76, 4.18, 51.29], [-8.37, 4.16, 50.99], [-3.45, 2.64, 50.42], [-6.73, 2.6, 50.18], [-11.02, 1.86, 50.19], [-5.03, 4.04, 49.18], [-0.75, 0.42, 49.18], [-9.43, 0.48, 48.94], [-2.39, 1.99, 48.37], [-7.75, 2.02, 48.07], [-11.36, 2.21, 46.27], [-4.74, 2.24, 45.97], [-9.68, 3.75, 45.4], [-6.39, 3.79, 45.16], [-2.11, 0.2, 45.16], [-8.09, 2.36, 44.16], [-0.41, 1.63, 44.16], [-3.69, 1.58, 43.92], [-10.73, 0.08, 43.35], [-5.37, 0.04, 43.05], [-1.76, 4.18, 41.26], [-8.37, 4.16, 40.95], [-3.45, 2.64, 40.38], [-6.73, 2.6, 40.14], [-11.02, 1.86, 40.15], [-5.03, 4.04, 39.14], [-0.75, 0.42, 39.14], [-9.43, 0.48, 38.9], [-2.39, 1.99, 38.34], [-7.75, 2.02, 38.03], [-11.62, 2.39, 36.05], [-4.5, 2.63, 35.82], [-9.79, 3.92, 35.35], [-6.15, 4.22, 35.01], [-2.15, 0.18, 34.49], [-8.16, 2.43, 34.55], [-0.42, 1.84, 33.83], [-3.79, 1.81, 33.69], [-10.48, 0.35, 33.2], [-5.89, 0.54, 33.48]], "largest_force_eV_per_A": 0.069}, "notes_on_the_results": {"warnings": ["The joined cell has rearranged, moving an atom of As in As₂Se₃ by 1.9 Å, and another search could end elsewhere.", "The crystals have begun to react or mix, and the values include that. These atoms have lost at least half of their shortest bonds to their own crystal, and are bonded to the other: 1 Se of As₂Se₃ (from As to Sn) and 1 As of As₂Se₃ (from Se to O)."]}, "run_times": ["structure search with the learned potential PET-MAD and D3 (324 atoms): 1,815 s on 16 vCPUs (AMD EPYC).", "r²SCAN+rVV10 potentials and edges of a bulk crystal in our DFT code, 2 runs (14 to 20 atoms): 7 to 10 s each on 16 vCPUs (AMD EPYC).", "HSE06 band edges of a bulk crystal in our DFT code, 2 runs (14 to 20 atoms): 15 to 35 s each on 16 vCPUs (AMD EPYC).", "r²SCAN+rVV10 relaxation of a slab in our DFT code, 5 runs (100 to 324 atoms): 216 to 1,931 s each on 16 vCPUs (AMD EPYC).", "r²SCAN+rVV10 single point of a slab in our DFT code, 2 runs (324 atoms): 460 to 466 s each on 60 vCPUs (Intel Xeon).", "r²SCAN+rVV10 single point of a slab in our DFT code, 3 runs (100 to 224 atoms): 103 to 265 s each on 16 vCPUs (AMD EPYC, Intel Xeon)."]}